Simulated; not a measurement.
{"formula": "Ba2GeSb2", "space_group": "P2_1/c", "property": "orbital make-up of the electronic states", "method": {"name": "r²SCAN+rVV10, with Löwdin's projections of the states", "program": "our DFT code", "known_error": "In our tests on 61 crystals, our DFT code and VASP agreed within 0.05 eV on a centre and 1 point on a share nine times in ten, but another choice of orbitals often changes a share by 10 to 60% of itself, and typically moves a centre by 0.1 eV, or by 0.3 for an early metal's d and 0.7 for a metal's p."}, "notes": ["Our DFT code projects the states on free atoms' orbitals, made orthogonal by Löwdin's method, and our own script averages over energy, so counts and shares are approximate.", "A shell's centre is the mean energy of the middle 80% of its filled states, over all its element's atoms, and its marks are the means around their 10% and 90% points. Its count includes its share of the bonds, so a formally empty shell has one too.", "Energies are from the valence-band top, and states are counted down to −17 eV. A shell may have gaps between its marks, so its centre is a mean and needn't be a level. Weight in a distant band can pull a mark far out, and the centre too.", "The shares of the highest filled and the lowest empty state are means over any states that are degenerate with them. Those within 0.3 eV can differ, since a flatter band nearby can outweigh that state.", "The rest of the states lies in shells that aren't named, such as most elements' outer s, or in no orbital, as between the atoms. Most metals' empty p shells aren't projected on, so their neighbours' counts and shares take in part of that weight.", "The empty d shell of Ba is projected on for the shares, and not for the counts.", "The d shell of Ba is wide enough to take in part of the neighbours' states, so its weight in the filled states can be too high.", "These states are calculated without spin–orbit coupling, which would split Ba 5p and Sb 5p."], "caution": "The crystal's structure or ground state is in some doubt; see the notes after the results.", "structure": {"cell": {"a": 9.227, "b": 10.134, "c": 8.077, "beta": 106.13}, "sites": [["Ba", "4e", 0.007, 0.1407, 0.2497], ["Ba", "4e", 0.4875, 0.1617, 0.1089], ["Ge", "4e", 0.3686, 0.5333, 0.9772], ["Sb", "4e", 0.2394, 0.0992, 0.6745], ["Sb", "4e", 0.2444, 0.6047, 0.6601]], "relaxed_in": "r²SCAN+rVV10", "starting_structure": "a guess, made by putting other elements into another crystal's structure, and relaxing or resizing it with learned potentials"}, "values": {"filled_shells": {"Ba 5p": {"electrons_per_atom": 6.0, "centre_eV": -13.64, "lower_mark_eV": -13.9, "upper_mark_eV": -13.2}, "Ge 4s": {"electrons_per_atom": 1.5, "centre_eV": -8.79, "lower_mark_eV": -11.0, "upper_mark_eV": -4.7}, "Ge 4p": {"electrons_per_atom": 2.9, "centre_eV": null, "lower_mark_eV": null, "upper_mark_eV": -1.1}, "Sb 5s": {"electrons_per_atom": 1.7, "centre_eV": -8.56, "lower_mark_eV": -10.4, "upper_mark_eV": -5.7}, "Sb 5p": {"electrons_per_atom": 4.3, "centre_eV": -1.67, "lower_mark_eV": -4.3, "upper_mark_eV": -0.7}}, "shares_within_0.3_eV_of_the_valence_band_top_percent": {"Sb 5p": 63, "Ba 5d": 21, "Ge 4p": 10, "Ge 4s": 2, "Sb 5s": 1, "the rest": 4}, "shares_within_0.3_eV_of_the_conduction_band_bottom_percent": {"Ge 4p": 33, "Sb 5p": 27, "Ba 5d": 26, "Ge 4s": 4, "Sb 5s": 3, "the rest": 6}, "shares_of_the_highest_filled_state_percent": {"Sb 5p": 70, "Ba 5d": 18, "Ge 4p": 6, "Ge 4s": 1, "the rest": 4}, "shares_of_the_lowest_empty_state_percent": {"Ge 4p": 35, "Sb 5p": 29, "Ba 5d": 21, "Sb 5s": 5, "Ge 4s": 4, "the rest": 7}}, "ground_state": {"method": "r²SCAN+rVV10", "program": "our DFT code", "energy_above_hull_meV_per_atom": 0, "magnetic_order": "none"}, "notes_on_the_results": {"notes": ["Part of Ge 4p lies far down, among the s bands, which pull its lower mark down to −9.0 eV, and can pull its centre too, which comes out at −3.40 eV, so neither is given as a value.", "The highest energy at which Ba 5p holds most of the states is −13.27 eV, and the next band begins 2.15 eV above that.", "The remaining notes are on the crystal's structure and ground state.", "In r²SCAN+rVV10, a gap as narrow as this crystal's is often half the real one, or less."]}, "run_times": {"this_property": ["Our DFT code, r²SCAN+rVV10 single point with density of states, 2 runs (20 atoms, 48 k-points, 294-point k-mesh for the density of states): 2.1 to 2.3 min each on 16 vCPUs (AMD EPYC).", "Of these, the runs added for the analysis of the shells (methods run: r²SCAN+rVV10) used 34 vCPU-minutes.", "Of these, the runs added for the analysis of the band edges (methods run: r²SCAN+rVV10) used 37 vCPU-minutes.", "A calculation may also rest on runs that weren't added for it."]}}